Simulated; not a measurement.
{"formula": "Ti6RhGe2", "space_group": "P-62m", "property": "orbital make-up of the electronic states", "method": {"name": "r²SCAN, with Löwdin's projections of the states", "program": "our DFT code", "known_error": "In our tests on 61 crystals, our DFT code and VASP agreed within 0.05 eV on a centre and 1 point on a share nine times in ten, but another choice of orbitals often changes a share by 10 to 60% of itself, and typically moves a centre by 0.1 eV, or by 0.3 for an early metal's d and 0.7 for a metal's p."}, "notes": ["Our DFT code projects the states on free atoms' orbitals, made orthogonal by Löwdin's method, and our own script averages over energy, so counts and shares are approximate.", "A shell's centre is the mean energy of the middle 80% of its filled states, over all its element's atoms, and its marks are the means around their 10% and 90% points. Its count includes its share of the bonds, so a formally empty shell has one too.", "Energies are from the Fermi level, and states are counted down to −12 eV, or −17 for Ti 3d, Ge 4s and Ge 4p. A shell may have gaps between its marks, so its centre is a mean and needn't be a level. Weight in a distant band can pull a mark far out, and the centre too.", "Densities of states are of both spins, and are converged to about 5%, except beside narrow peaks and in dips. Those at the Fermi level are averaged over about 0.1 eV, so beside a steep edge they take in its tail.", "The rest of the states lies in shells that aren't named, such as most elements' outer s, or in no orbital, as between the atoms. Most metals' empty p shells aren't projected on, so their neighbours' counts and shares take in part of that weight.", "The remaining notes are on the crystal's structure and ground state.", "r²SCAN can give a metal moments that are too large, or that the real one lacks, and can choose the wrong order."], "values": {"filled_shells": {"Ti 3d": {"electrons_per_atom": 2.9, "centre_eV": -1.45, "lower_mark_eV": -4.0, "upper_mark_eV": -0.2}, "Rh 4d": {"electrons_per_atom": 8.2, "centre_eV": -3.51, "lower_mark_eV": -4.3, "upper_mark_eV": -2.2}, "Ge 4s": {"electrons_per_atom": 1.4, "centre_eV": -9.02, "lower_mark_eV": -10.1, "upper_mark_eV": -5.8}, "Ge 4p": {"electrons_per_atom": 3.2, "centre_eV": -3.04, "lower_mark_eV": -4.8, "upper_mark_eV": -1.2}}, "states_at_the_fermi_level_per_eV_per_atom": 0.58, "mean_states_per_eV_per_atom_in_ranges_from_the_fermi_level": {"−1.5 to 0 eV": 1.03, "−0.3 to 0 eV": 1.12, "0 to 0.3 eV": 0.53, "0 to 1.5 eV": 0.82}, "shares_at_the_fermi_level_percent": {"Ti 3d": 77, "Ge 4p": 6, "Rh 4d": 4, "the rest": 12}, "states_at_the_fermi_level_per_eV_per_atom_of_its_element": {"Ti 3d": 0.67, "Rh 4d": 0.21, "Ge 4s": 0.007, "Ge 4p": 0.15}}, "structure": {"cell": {"a": 7.235, "c": 3.227}, "sites": [["Ti", "3f", 0.4066, 0, 0], ["Ti", "3g", 0.7364, 0, 0.5], ["Rh", "1a", 0, 0, 0], ["Ge", "2d", "1/3", "2/3", 0.5]], "relaxed_in": "r²SCAN", "starting_structure": "a guess, made by putting other elements into a known structure and scaling its cell"}, "ground_state": {"method": "r²SCAN", "program": "our DFT code", "energy_above_hull_meV_per_atom": 72, "magnetic_order": "antiferromagnetic"}, "notes_on_the_results": {"notes": ["Within 1.5 eV of the Fermi level the density of states, per eV and atom and averaged over about 0.1 eV, is highest (1.50) at the upper end of that range. Within 1.5 eV of the Fermi level it is lowest (0.46) at −1.25 eV."]}, "run_times": {"this_property": ["Our DFT code, r²SCAN single point with density of states (18 atoms, 6×6×6 k-mesh, 1,210-point k-mesh for the density of states, spin-polarised): 2.9 min on 16 vCPUs (AMD EPYC)."]}}